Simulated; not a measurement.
{"series": "Nb clusters on Ru(0001)", "what_changes": "the number of atoms", "about": "These values are gathered from the members' own records, and the series may have further members that aren't given here. A pair of members is compared in the methods that have both. The methods disagree on it if two put it in opposite orders, each by more than any stated margin, and it's otherwise too close to tell if one is within that margin. Signs are counted likewise. A percentage is null where the mean size is within the margin. Agreement between methods doesn't show that they're right.", "quantities": [{"quantity": "binding of the last atom, against a lone adatom, in eV", "methods_and_checks": ["Slab DFT in our DFT code, on the lowest flat and heaped clusters that a search with learned potentials and DFT found. Each semilocal method relaxed those, and any hybrid's or VASP's values are single points. A positive binding is a gain. One that breaks or much stretches a bond of the slab counts as reacted, and is used only where no other was found, or where most clusters react. A cluster is heaped if an atom sits on top of others, or stands over 1.2 Å above one and clearly further from the slab, so an upright one counts. Any other is called flat, and can be tilted, puckered or even three-dimensional. Either may be a saddle. This method missed our own marks against measurements. In r²SCAN+rVV10, dimers' binding on metals had a median error of 47% (0.09 eV; always guessing the measured median gives 34%), too strong in 6 of 14, with the right sign in 10 of 11 changes over 0.1 eV. Lone atoms' binding, nearly all on metals, had a median error of 26% (0.53 eV; always guessing the measured median gives 15%), too strong in 21 of 26, with the right sign in 48 of 62 changes over 0.1 eV. Whether the flat cluster of six is the lower gave the observed wetting in 50 of 59 pairs, and wrongly said 'wets' in 9 and 'does not wet' in 0, while guessing that metals alone are wetted gets 50. No nitride, silica or passivated face was among these. The search can miss a form's lowest cluster, and the slab, its mesh or a sheet's cell can be too small. A search of twice the effort from another seed, on 25 random pairs whose surface mostly stays intact, ended over 0.1 eV lower for 8 of 129 structures and as much higher for 1 (by at most 1.2 eV, or 11% of that one's binding against free atoms). It found 6 forms that the first hadn't, and missed 3. With a denser mesh (and a metal one layer thicker) or a wider sheet, the binding per atom of 12 clusters of four against free atoms moved by at most 0.09 eV (2%). Heaped less flat moved by at most 0.11 eV (10% of its mean size), but for one case whose new search missed the lowest heap, by 2.0 eV."], "members": [{"member": "2 atoms", "note": "Its own record lists doubts.", "r²SCAN+rVV10": -0.21, "RPBE": -0.15, "PBEsol": -0.17}, {"member": "3 atoms", "note": "Its own record lists doubts.", "r²SCAN+rVV10": -0.1, "RPBE": -0.05, "PBEsol": -0.06}, {"member": "4 atoms", "note": "Its own record lists doubts.", "r²SCAN+rVV10": -0.35, "RPBE": -0.32, "PBEsol": -0.27}, {"member": "5 atoms", "note": "Its own record lists doubts.", "r²SCAN+rVV10": -0.24, "RPBE": -0.2, "PBEsol": -0.12}, {"member": "6 atoms", "note": "Its own record lists doubts.", "r²SCAN+rVV10": -0.3, "RPBE": -0.28, "PBEsol": -0.21}], "agreement": {"margin": 0.05, "all methods": {"on_each_member's_sign": {"agree": 4, "disagree": 0, "too_close_to_tell": 1}, "on_each_pair's_order": {"agree": 7, "disagree": 0, "too_close_to_tell": 3}}, "RPBE against r²SCAN+rVV10": {"on_each_member's_sign": {"agree": 4, "disagree": 0, "too_close_to_tell": 1}, "on_each_pair's_order": {"agree": 8, "disagree": 0, "too_close_to_tell": 2}, "mean_difference": 0.04, "mean_absolute_difference_as_percent_of_the_mean_size": 16.7, "mean_absolute_difference_in_changes_between_members_as_percent_of_their_mean_size": 16.9}, "PBEsol against r²SCAN+rVV10": {"on_each_member's_sign": {"agree": 5, "disagree": 0}, "on_each_pair's_order": {"agree": 7, "disagree": 0, "too_close_to_tell": 3}, "mean_difference": 0.074, "mean_absolute_difference_as_percent_of_the_mean_size": 30.8, "mean_absolute_difference_in_changes_between_members_as_percent_of_their_mean_size": 35.6}}}, {"quantity": "energy per atom over the bulk metal, in eV", "methods_and_checks": ["Slab DFT in our DFT code, on the lowest flat and heaped clusters that a search with learned potentials and DFT found. Each semilocal method relaxed those, and any hybrid's or VASP's values are single points. A positive binding is a gain. One that breaks or much stretches a bond of the slab counts as reacted, and is used only where no other was found, or where most clusters react. A cluster is heaped if an atom sits on top of others, or stands over 1.2 Å above one and clearly further from the slab, so an upright one counts. Any other is called flat, and can be tilted, puckered or even three-dimensional. Either may be a saddle. This method missed our own marks against measurements. In r²SCAN+rVV10, dimers' binding on metals had a median error of 47% (0.09 eV; always guessing the measured median gives 34%), too strong in 6 of 14, with the right sign in 10 of 11 changes over 0.1 eV. Lone atoms' binding, nearly all on metals, had a median error of 26% (0.53 eV; always guessing the measured median gives 15%), too strong in 21 of 26, with the right sign in 48 of 62 changes over 0.1 eV. Whether the flat cluster of six is the lower gave the observed wetting in 50 of 59 pairs, and wrongly said 'wets' in 9 and 'does not wet' in 0, while guessing that metals alone are wetted gets 50. No nitride, silica or passivated face was among these. The search can miss a form's lowest cluster, and the slab, its mesh or a sheet's cell can be too small. A search of twice the effort from another seed, on 25 random pairs whose surface mostly stays intact, ended over 0.1 eV lower for 8 of 129 structures and as much higher for 1 (by at most 1.2 eV, or 11% of that one's binding against free atoms). It found 6 forms that the first hadn't, and missed 3. With a denser mesh (and a metal one layer thicker) or a wider sheet, the binding per atom of 12 clusters of four against free atoms moved by at most 0.09 eV (2%). Heaped less flat moved by at most 0.11 eV (10% of its mean size), but for one case whose new search missed the lowest heap, by 2.0 eV."], "members": [{"member": "2 atoms", "note": "Its own record lists doubts.", "r²SCAN+rVV10": 0.0, "RPBE": 0.07, "PBEsol": 0.14}, {"member": "3 atoms", "note": "Its own record lists doubts.", "r²SCAN+rVV10": 0.0, "RPBE": 0.07, "PBEsol": 0.13}, {"member": "4 atoms", "note": "Its own record lists doubts.", "r²SCAN+rVV10": 0.06, "RPBE": 0.13, "PBEsol": 0.17}, {"member": "5 atoms", "note": "Its own record lists doubts.", "r²SCAN+rVV10": 0.07, "RPBE": 0.14, "PBEsol": 0.17}, {"member": "6 atoms", "note": "Its own record lists doubts.", "r²SCAN+rVV10": 0.09, "RPBE": 0.17, "PBEsol": 0.19}], "agreement": {"margin": 0.04, "all methods": {"on_each_member's_sign": {"agree": 3, "disagree": 0, "too_close_to_tell": 2}, "on_each_pair's_order": {"agree": 2, "disagree": 0, "too_close_to_tell": 8}}, "RPBE against r²SCAN+rVV10": {"on_each_member's_sign": {"agree": 3, "disagree": 0, "too_close_to_tell": 2}, "on_each_pair's_order": {"agree": 6, "disagree": 0, "too_close_to_tell": 4}, "mean_difference": 0.072, "mean_absolute_difference_as_percent_of_the_mean_size": 163.6, "mean_absolute_difference_in_changes_between_members_as_percent_of_their_mean_size": 8.0}, "PBEsol against r²SCAN+rVV10": {"on_each_member's_sign": {"agree": 3, "disagree": 0, "too_close_to_tell": 2}, "on_each_pair's_order": {"agree": 2, "disagree": 0, "too_close_to_tell": 8}, "mean_difference": 0.116, "mean_absolute_difference_as_percent_of_the_mean_size": 263.6, "mean_absolute_difference_in_changes_between_members_as_percent_of_their_mean_size": 44.0}}}, {"quantity": "heaped less flat, for the whole cluster (positive if flat is lower), in eV", "methods_and_checks": ["Slab DFT in our DFT code, on the lowest flat and heaped clusters that a search with learned potentials and DFT found. Each semilocal method relaxed those, and any hybrid's or VASP's values are single points. A positive binding is a gain. One that breaks or much stretches a bond of the slab counts as reacted, and is used only where no other was found, or where most clusters react. A cluster is heaped if an atom sits on top of others, or stands over 1.2 Å above one and clearly further from the slab, so an upright one counts. Any other is called flat, and can be tilted, puckered or even three-dimensional. Either may be a saddle. This method missed our own marks against measurements. In r²SCAN+rVV10, dimers' binding on metals had a median error of 47% (0.09 eV; always guessing the measured median gives 34%), too strong in 6 of 14, with the right sign in 10 of 11 changes over 0.1 eV. Lone atoms' binding, nearly all on metals, had a median error of 26% (0.53 eV; always guessing the measured median gives 15%), too strong in 21 of 26, with the right sign in 48 of 62 changes over 0.1 eV. Whether the flat cluster of six is the lower gave the observed wetting in 50 of 59 pairs, and wrongly said 'wets' in 9 and 'does not wet' in 0, while guessing that metals alone are wetted gets 50. No nitride, silica or passivated face was among these. The search can miss a form's lowest cluster, and the slab, its mesh or a sheet's cell can be too small. A search of twice the effort from another seed, on 25 random pairs whose surface mostly stays intact, ended over 0.1 eV lower for 8 of 129 structures and as much higher for 1 (by at most 1.2 eV, or 11% of that one's binding against free atoms). It found 6 forms that the first hadn't, and missed 3. With a denser mesh (and a metal one layer thicker) or a wider sheet, the binding per atom of 12 clusters of four against free atoms moved by at most 0.09 eV (2%). Heaped less flat moved by at most 0.11 eV (10% of its mean size), but for one case whose new search missed the lowest heap, by 2.0 eV."], "members": [{"member": "4 atoms", "note": "Its own record lists doubts.", "r²SCAN+rVV10": 1.93, "RPBE": 1.55, "PBEsol": 1.66}, {"member": "5 atoms", "note": "Its own record lists doubts.", "r²SCAN+rVV10": 1.7, "RPBE": 1.37, "PBEsol": 1.51}, {"member": "6 atoms", "note": "Its own record lists doubts.", "r²SCAN+rVV10": 1.66, "RPBE": 1.31, "PBEsol": 1.45}], "agreement": {"margin": 0.05, "all methods": {"on_each_member's_sign": {"agree": 3, "disagree": 0}, "on_each_pair's_order": {"agree": 2, "disagree": 0, "too_close_to_tell": 1}}, "RPBE against r²SCAN+rVV10": {"on_each_member's_sign": {"agree": 3, "disagree": 0}, "on_each_pair's_order": {"agree": 2, "disagree": 0, "too_close_to_tell": 1}, "mean_difference": -0.353, "mean_absolute_difference_as_percent_of_the_mean_size": 20.0, "mean_absolute_difference_in_changes_between_members_as_percent_of_their_mean_size": 18.5}, "PBEsol against r²SCAN+rVV10": {"on_each_member's_sign": {"agree": 3, "disagree": 0}, "on_each_pair's_order": {"agree": 2, "disagree": 0, "too_close_to_tell": 1}, "mean_difference": -0.223, "mean_absolute_difference_as_percent_of_the_mean_size": 12.7, "mean_absolute_difference_in_changes_between_members_as_percent_of_their_mean_size": 29.6}}}]}